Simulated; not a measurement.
{"reaction": "InCl2F + HF → InClF2 + HCl", "what": "Protolysis in the gas: the F of HF takes the place of Cl on In, and that leaves with its H.", "about": "One reaction of two uncharged molecules in the gas. The first is a precursor for atomic layer or chemical vapour deposition, a fragment of one or the product of its earlier exchanges, and the other a co-reactant, etchant, by-product or radical that it may meet. Such reactions run where doses overlap, and are only analogues of those on a surface. The reaction was listed by rule, so the same pair may react faster in another way, and its molecules may never have been made. Each is taken as a monomer, though some, such as BH3 and many of Al's, dimerise. Formulas show which atoms are joined, and no multiple bonds.", "method": {"program": "PySCF 2.15.1, in Gaussian basis sets with density fitting. Elements beyond Kr have scalar-relativistic core potentials, and lighter ones no relativity.", "search": "The learned potential OrbMol-v2 searched each molecule's shapes, conformers and spins. It sought the path from random guesses with the bonds half made, and by drawing the free molecules together, and followed each saddle down on both sides. Isomers of one complex are taken to interconvert freely.", "structures": "The lowest few forms of each molecule and the lowest path's saddles were relaxed in ωB97X-D3(BJ), in def2-TZVP with def2-SVP on C and H. So were that path's intermediates, and the reactants' complex and the deepest one where the potential binds them by over 34 kJ/mol, in one whole spin. That functional also gave the harmonic vibrations (by finite differences), the dipoles, the Mayer bond orders and the Hirshfeld charges, whose free atoms are spherical, spin-restricted Hartree–Fock ones.", "energies": "Single points on those structures in def2-TZVPD, with no counterpoise correction. ωB97M-V is the main method, and each molecule has the spin that is lowest in it. Open shells are unrestricted, and so is a singlet saddle, pair's complex or molecule with a partly filled d shell, where ωB97X-D3(BJ) finds that lower. Those states were tested for stability only in that functional, from which the others start. The d⁰ molecules of Cr, Ru and Os were tested too, unless a doubt says otherwise, but are taken as open shells only where all four functionals prefer that by 8 kJ/mol or more, since exact exchange favours it. Other singlet molecules are restricted and untested. r²SCAN has no exact exchange, and usually puts barriers too low. Spin–orbit coupling is left out, but for the levels of free O, OH and halogen atoms, which are from separate first-order PBE0 runs in our DFT code.", "CCSD(T)": "On restricted Hartree–Fock orbitals with a frozen core, in def2-TZVPP, plus MP2's change on going to def2-QZVPP. It isn't extrapolated to a complete basis. Transition metals' outer s and p shells, and the d shells of Ga to Br and In to I, are correlated in these valence bases with no counterpoise correction, which overbinds their saddles and complexes (by up to 26 kJ/mol, or 39%, in a few tests in MP2).", "thermal_terms": "Ideal gases at 1 bar, of rigid rotors with unscaled harmonic vibrations, each in one conformer. The entropy of modes under about 100 cm⁻¹ is damped by Grimme's formula. All the methods share these terms.", "rates": "Transition-state theory from the free reactants over each saddle, with Eckart's tunnelling. That is in series with their meeting, as hard spheres 5 Å across, and with the products' parting, by detailed balance with such a meeting (or for a single product, with its falling apart at kT/h). They're forward rates, in the limit of high pressure, with any complex in a steady state. An error of 10 kJ/mol changes one eightfold at 300 °C. The shared entropies' error can be tenfold too, and isn't in the spread."}, "known_errors": ["Against measurements on small molecules, ωB97M-V missed three of our five marks. Its reaction enthalpies are off by 7 kJ/mol on average (8%) in 27 cases with no transition metal, which passed, and by 20 (24%) in 14 with one, which missed. Its 16 rates of abstraction are off threefold on average, which passed. Its 12 other rates are off twentyfold, and their changes between like cases by 106%, which missed. The worst are its only two of transition metals: Ti(NMe2)4 with NH3 is ten million times too slow, for no known reason, and Fe(CO)4 with H2, which changes spin, 20,000 times too fast. Its 20 activation energies are off by 7 kJ/mol (42%), which missed. In that order CCSD(T), which lacks that Ti case, is off by 6%, 16%, elevenfold, eightfold and 21%. Four more cases have no calculated rate. Nearly all the rates are of silanes and germanes, and none is of Mo, W, Ru, Rh or Ir, nor of an exchange between centres, a silylation, an addition to an oxo or a transfer of O.", "In 47 random cases with a rate, most of them small, a separate search from other random starts gave one over ten times higher in 1 (2%), by 300,000 times, and over ten times lower in 2.", "DFT refines only the potential's lowest saddle for a stage, unless that fails. "], "molecules": {"InCl2F": {"spin": "singlet", "reacting_bonds": ["In–Cl 2.28 Å, order 1.07"], "charges_e": ["In +0.77"], "dipole_D": 0.97, "symmetry_number": 2}, "HF": {"spin": "singlet", "reacting_bonds": ["H–F 0.93 Å, order 0.97"], "dipole_D": 1.9, "symmetry_number": 1}, "InClF2": {"spin": "singlet", "reacting_bonds": ["In–F 1.92 Å, order 0.89"], "charges_e": ["In +0.87"], "dipole_D": 1.14, "symmetry_number": 2}, "HCl": {"spin": "singlet", "reacting_bonds": ["H–Cl 1.28 Å, order 0.99"], "dipole_D": 1.26, "symmetry_number": 1}}, "reaction_enthalpy_at_298_K_kJ_mol": {"ωB97M-V": 55.9, "PW6B95-D3(BJ)": 58.3, "PBE0-D3(BJ)": 61.1, "r²SCAN-D4": 53.1, "CCSD(T)": 58.6, "range": "8.0 kJ/mol, 14% of their mean size", "signs": "agree"}, "of_which_zero_point_kJ_mol": -4.9, "reaction_entropy_at_298_K_J_mol_K": 3.9, "ωB97M-V_reaction_free_energy_at_1_bar_kJ_mol": {"100 °C": 54.3, "200 °C": 53.8, "300 °C": 53.4, "400 °C": 52.8}, "paths": [{"whole_spin": "singlet", "tries": 64, "path": "The lowest found. A lower one may exist.", "stages": [{"no_barrier": "On the potential the free products can fall together into the reactants' complex with no barrier. ωB97X-D3(BJ) single points at 20 places on that approach, from +0 to -117 kJ/mol over those molecules in their lowest spins, show none over 4 kJ/mol, though one between two of them wouldn't show, and that functional and basis tend to bind more than ωB97M-V does."}], "lowest_complexes_found": [{"what": "the reactants' complex", "enthalpy_over_the_free_reactants_at_298_K_kJ_mol": {"ωB97M-V": -42.5, "PW6B95-D3(BJ)": -37.5, "PBE0-D3(BJ)": -38.6, "r²SCAN-D4": -46.0, "range": "8.5 kJ/mol, 21% of their mean size", "signs": "agree"}, "entropy_at_298_K_J_mol_K": -114.4, "parting": ["In–Cl 2.32 Å, order 0.94", "H–F 0.95 Å, order 0.89"], "forming": ["In–F 2.38 Å, order 0.21", "H–Cl 2.46 Å, order 0.06"], "charge_on_the_first_reactants_atoms_e": -0.12}]}], "rates": {"no_saddle": "The methods enter only by the reaction's free energy, so their agreement says nothing of the rate's error.", "°C": [100, 200, 300, 400], "log10_rate_constant_cm3_per_molecule_and_s": {"ωB97M-V": [-17.0, -15.3, -14.2, -13.4], "PW6B95-D3(BJ)": [-17.3, -15.6, -14.4, -13.6], "PBE0-D3(BJ)": [-17.7, -15.9, -14.6, -13.8], "r²SCAN-D4": [-16.6, -15.0, -13.9, -13.2], "CCSD(T)": [-17.4, -15.6, -14.4, -13.6], "range": [1.1, 0.9, 0.7, 0.6]}, "ωB97M-V_log10_chance_per_collision": [-7.7, -6.1, -5.0, -4.2], "ωB97M-V_limited_at_300_°C_by": "the products' parting, so this is only a ceiling, and the need to line up can make the real rate far lower"}, "run_times": ["search over shapes, conformers and spins, with the learned potential OrbMol-v2, 4 runs (2 to 4 atoms): 10 to 14 s each on 4 vCPUs (AMD EPYC, Intel Xeon).", "ωB97X-D3(BJ) relaxations and vibrations, and single points in four functionals, in PySCF (4 atoms): 55 s on 8 vCPUs (Intel Xeon).", "ωB97X-D3(BJ) relaxations and vibrations, and single points in four functionals, in PySCF, 3 runs (2 to 4 atoms): 8 to 86 s each on 4 vCPUs (AMD EPYC).", "search for a reaction's path, with the learned potential OrbMol-v2 (6 atoms): 134 s on 16 vCPUs (AMD EPYC).", "ωB97X-D3(BJ) single points along a path, in PySCF (6 atoms): 232 s on 8 vCPUs (AMD EPYC).", "ωB97X-D3(BJ) relaxation of a complex, its vibrations, and single points in four functionals, in PySCF (6 atoms): 212 s on 8 vCPUs (AMD EPYC).", "CCSD(T) in a triple-zeta basis, and MP2 in that and a quadruple-zeta one, in PySCF, 2 runs (4 atoms): 62 to 85 s each on 8 vCPUs (AMD EPYC, Intel Xeon).", "CCSD(T) in a triple-zeta basis, and MP2 in that and a quadruple-zeta one, in PySCF, 2 runs (2 atoms): 4 s each on 4 vCPUs (AMD EPYC)."]}